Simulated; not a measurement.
{"formula": "TlBa3IrO6", "space_group": "R-3c", "property": "Bader charges", "method": {"name": "r²SCAN, with Bader's analysis of the density", "program": "our DFT code", "known_error": "In our tests on over 100 crystals, our DFT code's and VASP's mean charges of an element differed by 0.01 e in the median, and by about 0.3 e at most, in perchlorates, where our DFT code's match a calculation with all the electrons."}, "notes": ["A Bader charge is not an oxidation state: in a salt it's usually smaller, and in an alloy it also counts how the atoms share the space.", "Our own script averages the atoms' charges, and gives any maximum of the density on a bond between two like atoms of a non-metal or metalloid to those atoms.", "The values leave out spin–orbit coupling."], "caution": "The crystal's structure or ground state is in some doubt; see the notes after the results.", "structure": {"cell": {"a": 10.06, "c": 12.36}, "sites": [["Tl", "6a", 0, 0, 0.25], ["Ba", "18e", 0.3624, 0, 0.25], ["Ir", "6b", 0, 0, 0], ["O", "36f", 0.0148, 0.1649, 0.3937]], "relaxed_in": "r²SCAN", "starting_structure": "a guess, made by putting other elements into another crystal's structure, and relaxing or resizing it with learned potentials"}, "values": {"mean_charges_e": {"Tl": 1.16, "Ba": 1.54, "Ir": 1.43, "O": -1.2}, "mean_basin_volumes_Å3": {"Tl": 19.9, "Ba": 23.0, "Ir": 12.6, "O": 13.2}}, "ground_state": {"method": "r²SCAN", "program": "our DFT code", "energy_above_hull_meV_per_atom": 0, "magnetic_order": "none"}, "notes_on_the_results": {"notes": ["The remaining notes are on the crystal's structure and ground state.", "In our tests on compounds of Rh, Ir, Pd, Pt or Au with oxygen or a halogen, so narrow a gap in r²SCAN was typically 45 to 65% narrower than HSE06's, which may itself be too wide."]}, "run_times": {"this_property": ["Our DFT code, r²SCAN single point with Bader charges (22 atoms, 108 k-points): 47 s on 4 vCPUs (Intel Xeon)."]}}